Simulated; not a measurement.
{"material": "amorphous Si₆₈Al₂₂Sc₁₀ oxide", "family": "silicate, aluminate and oxynitride glasses", "design": {"Al": 22, "Mg": 0, "Sr": 0, "La": 0, "Y": 0, "Sc": 10, "Ta": 0, "Ti": 0, "nitrogen": 0}, "nominal_atomic_percent": {"Si": 23.94, "Al": 7.75, "Sc": 3.52, "O": 64.79}, "method": "One small cell of this glass, which a learned potential quenched from the melt. r²SCAN in the DFT code relaxed the atoms without spin, in a cell whose volume the potential had set, and HSE06 was run on the result. A gap lies between a cell's highest filled and lowest empty levels at Γ, so tail and defect states count. The formation energy is from the elements' crystals and O₂ and N₂ molecules, with no correction. The quench is many orders of magnitude faster than any real melt's, and the glass has no hydrogen or pores, so a deposited film may be denser or lighter. This composition may crystallise or unmix when it is really melted.", "check_against_measurements": "None of these values has been checked against measurements.", "atoms_in_the_cell": {"Al": 6, "O": 52, "Sc": 2, "Si": 20}, "shows_crystalline_order": false, "formation_energy_ev_per_atom": -2.989, "r2scan_gap_ev": 4.184, "hse06_gap_ev": 5.64, "relaxation": {"converged": true, "steps": 19, "energy_change_ev": -0.15, "largest_force_left_ev_per_angstrom": 0.037}, "structure_from_the_learned_potential": {"cubic_cell_side_angstrom": 10.484, "positions_angstrom": {"Al": [[2.081, 8.712, 10.31], [6.981, 7.19, 3.24], [7.315, 3.716, 5.954], [1.957, 1.377, 0.168], [6.883, 6.422, 0.697], [4.967, 0.636, 3.638]], "O": [[3.251, 0.099, 6.807], [3.973, 3.884, 3.121], [8.85, 3.101, 9.898], [0.156, 3.814, 8.24], [3.299, 0.911, 4.271], [4.471, 9.621, 2.801], [5.924, 7.592, 1.793], [2.818, 1.661, 1.714], [7.521, 9.888, 6.836], [0.25, 6.062, 7.109], [5.217, 0.24, 8.548], [4.272, 6.479, 6.714], [8.785, 0.327, 4.878], [0.089, 9.783, 3.175], [7.223, 9.093, 9.255], [2.86, 1.218, 9.194], [0.836, 2.653, 0.05], [1.322, 8.317, 7.048], [10.476, 5.181, 0.062], [2.918, 6.107, 4.274], [4.182, 4.356, 8.435], [3.211, 8.218, 1.156], [3.097, 9.089, 8.983], [4.147, 3.582, 0.54], [6.3, 3.28, 9.624], [0.589, 7.552, 9.576], [6.754, 7.371, 7.291], [9.496, 4.293, 3.057], [6.201, 6.961, 4.736], [7.244, 3.835, 4.225], [2.458, 9.107, 4.555], [7.33, 5.649, 2.308], [1.51, 10.171, 0.664], [9.207, 8.111, 7.843], [0.15, 7.371, 4.245], [8.376, 8.17, 3.089], [5.272, 1.806, 2.4], [7.345, 2.045, 6.369], [0.931, 0.494, 5.444], [5.91, 4.838, 6.428], [7.524, 3.147, 1.585], [3.384, 4.064, 5.79], [10.451, 3.77, 5.593], [8.444, 4.678, 6.858], [0.015, 7.569, 1.579], [5.648, 5.695, 10.255], [8.44, 6.838, 0.034], [1.573, 3.931, 3.685], [6.164, 0.302, 4.775], [7.204, 1.014, 10.342], [10.379, 1.932, 3.572], [5.352, 9.699, 0.411]], "Sc": [[2.389, 10.095, 2.594], [1.79, 7.367, 5.302]], "Si": [[9.97, 8.172, 3.048], [7.407, 0.576, 5.729], [2.504, 0.029, 5.405], [7.884, 4.153, 2.807], [4.266, 4.823, 6.906], [2.974, 4.521, 4.214], [5.869, 6.579, 6.233], [0.213, 7.54, 7.856], [6.26, 10.319, 9.727], [10.349, 3.686, 9.837], [10.031, 4.568, 6.953], [0.077, 3.496, 3.993], [7.681, 8.62, 7.781], [7.467, 2.609, 0.036], [4.739, 8.709, 1.495], [3.583, 0.032, 8.402], [10.248, 0.501, 4.305], [4.058, 2.748, 1.95], [5.042, 4.264, 9.85], [10.027, 6.729, 0.251]]}}, "structure_relaxed_by_dft": {"cubic_cell_side_angstrom": 10.484, "positions_angstrom": {"Al": [[2.056, 8.755, 10.278], [7.0, 7.195, 3.289], [7.244, 3.509, 5.972], [1.883, 1.432, 0.168], [6.865, 6.396, 0.734], [5.149, 0.669, 3.431]], "O": [[3.329, 0.185, 6.806], [3.992, 3.821, 3.18], [8.778, 3.176, 9.901], [0.19, 3.732, 8.292], [3.59, 0.986, 4.263], [4.469, 9.683, 2.66], [5.909, 7.573, 1.845], [2.757, 1.675, 1.738], [7.132, 9.613, 6.528], [10.292, 6.043, 7.383], [5.183, 0.389, 8.619], [4.35, 6.434, 6.739], [9.023, 0.179, 5.239], [0.103, 9.853, 3.206], [7.244, 9.224, 9.076], [2.787, 1.319, 9.192], [0.739, 2.695, 0.183], [1.366, 8.058, 7.031], [10.422, 5.241, 0.046], [2.9, 6.037, 4.278], [4.17, 4.338, 8.458], [3.206, 8.223, 1.093], [3.062, 9.198, 8.972], [3.998, 3.669, 0.56], [6.205, 3.229, 9.743], [0.506, 7.646, 9.575], [6.889, 7.171, 7.373], [9.529, 4.385, 3.081], [6.267, 6.901, 4.8], [7.3, 3.775, 4.258], [2.588, 9.218, 4.526], [7.344, 5.653, 2.35], [1.521, 10.203, 0.668], [9.247, 8.397, 7.691], [0.254, 7.435, 4.22], [8.399, 8.181, 3.166], [5.274, 1.839, 2.168], [7.149, 1.816, 6.274], [1.16, 0.675, 5.308], [5.9, 4.723, 6.419], [7.562, 3.161, 1.63], [3.359, 4.027, 5.837], [10.442, 3.979, 5.629], [8.34, 4.307, 7.029], [10.477, 7.622, 1.583], [5.618, 5.687, 10.292], [8.396, 6.895, 0.066], [1.583, 3.777, 3.729], [6.557, 0.222, 4.248], [7.227, 1.008, 10.388], [10.132, 2.003, 3.733], [5.423, 9.564, 0.305]], "Sc": [[2.437, 10.175, 2.539], [1.922, 7.465, 5.207]], "Si": [[9.996, 8.231, 3.067], [7.434, 0.402, 5.569], [2.706, 0.155, 5.349], [7.924, 4.159, 2.851], [4.276, 4.783, 6.921], [2.957, 4.456, 4.249], [5.948, 6.461, 6.285], [0.124, 7.547, 7.847], [6.279, 10.365, 9.689], [10.304, 3.71, 9.879], [9.911, 4.491, 7.079], [0.041, 3.553, 4.067], [7.648, 8.601, 7.652], [7.442, 2.611, 0.095], [4.741, 8.678, 1.424], [3.565, 0.146, 8.424], [10.311, 0.539, 4.391], [4.003, 2.777, 1.93], [4.982, 4.26, 9.894], [9.99, 6.79, 0.257]]}}, "run_times": ["a learned potential's quench at 7 K/ps in LAMMPS, 4 melts to a run, 4 runs (398 to 403 atoms): 3,181 to 3,207 s each on 4 vCPUs (AMD EPYC).", "a learned potential's quench of 6 small cells in LAMMPS (82 atoms): 179 s on 4 vCPUs (AMD EPYC).", "r²SCAN relaxation, 6 runs (77 to 82 atoms): 23 to 126 s each on 16 vCPUs (AMD EPYC, Intel Xeon).", "r²SCAN single point, 6 runs (77 to 82 atoms): 11 to 28 s each on 16 vCPUs (Intel Xeon).", "HSE06 single point, 6 runs (77 to 82 atoms): 21 to 34 s each on 16 vCPUs (Intel Xeon)."]}